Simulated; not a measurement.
{"material": "R-3m Bi₂Te₃(0001) on Fm-3m Rb₂Te(111)", "family": "junctions of semiconductors and insulators", "design": {"substrate": "Rb2Te", "film": "Bi2Te3", "fit": 1}, "method": "One abrupt interface between two stoichiometric slabs in vacuum, at 0 K, with the film strained to the substrate. Indices are on the axes of each space group's standard setting. Each crystal was relaxed beforehand in r²SCAN+rVV10 in VASP. The learned potential PET-MAD ranked its faces and endings, and with D3 chose the arrangement, and but for magnetic metals and some other magnets set the film's thinning and inner displacements and each slab's far face, which DFT holds as they are. r²SCAN+rVV10 in our DFT code (PAW, 480 eV, dipole correction) relaxed up to 6 Å on each side of the interface, and the same atoms of each slab alone, for up to three pairs of endings. The values are those of the pair with the highest work of separation less the cost of its two cuts, which is the potential's less what the bare slabs gain in DFT. Band edges are those of the unstrained bulk crystals in HSE06, plus any spin–orbit shift, lined up by the atoms' potentials in each slab's middle, and followed to the interface along any field there. The spin–orbit shifts of Bi₂Te₃ are HSE06's own, on that build. They're how far the whole zone's edges move, against the mean potential, when the coupling is turned on. The spin–orbit shifts of Rb₂Te are from r²SCAN in VASP.", "check_against_measurements": {"summary": "The valence offsets were compared with published measurements on 103 pairs, whatever face was measured, and the conduction offsets on 40, many of them derived from measured gaps. They were 0.91 and 0.93 eV off (root mean square). Half of the valence offsets were within 0.38 eV, but 19 missed by over 1 eV, and the worst by 3.9 eV. Sorted afterwards, those with a face that is said to be made neutral by a partly filled plane, or with a warning of a field, did no better than predicting no change, and those with a gap of over 6 eV were about 1.2 eV off. The work and the dipole are unchecked. About a fifth of the library was added after this comparison: most of its magnets, ordered alloys and semimetals, every crystal of over 24 atoms, and those with Pr, Nd or a noble gas.", "properties": {"valence offset": {"bar": "missed, with a mean error in a change of 0.92 eV, against a bar of 0.35 and 1.76 for predicting no change", "least_change_taken_as_resolved": "0.95 eV"}, "conduction offset": {"bar": "missed, with a mean error in a change of 0.70 eV, against a bar of 0.35 and 1.42 for predicting no change", "least_change_taken_as_resolved": "0.95 eV"}}}, "known_limit": "Our DFT code often warns that a k-mesh, which is shifted off Γ, lacks the crystal's symmetry. For 107 bulk crystals with that warning, the HSE06 gaps were within 0.1 eV of VASP's. Its effect on the slabs is untested.", "warnings": ["Nothing tests how far the two crystals would react in time, or whether this interface could be grown. Other faces, endings or oxygen contents can give very different values."], "caution": "Some of these results are doubtful; see the notes after them.", "substrate": {"formula": "Rb2Te", "space_group": "Fm-3m", "lattice_lengths_A": [8.488, 8.488, 8.488], "face": "(111)", "cells_in_the_ending": 1, "outer_planes_before_relaxing": "Rb, Te at 1.2 Å, Rb at 2.5 Å", "on_the_relaxed_bare_face": "each element's outermost atom lies at a depth of 0.0 Å for Rb and 1.2 Å for Te", "hse06_gap_eV": 2.52, "r2scan_rvv10_gap_without_spin_orbit_coupling_eV": 2.21, "spin_orbit_coupling_included": true, "bare_ionisation_energy_eV": 3.52, "bare_electron_affinity_eV": 0.99}, "film": {"formula": "Bi2Te3", "space_group": "R-3m", "lattice_lengths_A": [4.393, 4.393, 31.582], "face": "(0001)", "cells_in_the_ending": 1, "outer_planes_before_relaxing": "Te, Bi at 1.7 Å", "on_the_relaxed_bare_face": "each element's outermost atom lies at a depth of 0.0 Å for Te and 1.6 Å for Bi", "note": "The lattice lengths are the unstrained crystal's, and the bare levels the strained film's.", "hse06_gap_eV": 0.08, "r2scan_rvv10_gap_without_spin_orbit_coupling_eV": 0.72, "spin_orbit_coupling_included": true, "bare_ionisation_energy_eV": 5.43, "bare_electron_affinity_eV": 5.35}, "fit": "7 cells of Bi₂Te₃(0001) on 4 of Rb₂Te(111), with [1-540] along [10-1], in 124.8 Å² and 153 atoms; the film is strained by +3.3% and +3.3% in the plane and −4.3% along its normal", "values": {"valence_offset_eV": null, "conduction_offset_eV": null, "work_of_separation_J_per_m2": 0.21, "shortest_distance_across_A": 3.57, "interface_dipole_eV": null, "alignment": null}, "standard_errors": {}, "definitions": {"valence_offset_eV": "The film's valence edge less the substrate's.", "conduction_offset_eV": "The film's conduction edge less the substrate's.", "work_of_separation_J_per_m2": "The energy to part the interface into two relaxed slabs, with the film still strained.", "shortest_distance_across_A": "The shortest distance between an atom of the substrate and one of the film.", "interface_dipole_eV": "How far joining raises the film's levels against the substrate's, from where a common vacuum level puts them."}, "search": ["the learned potential PET-MAD, with D3's dispersion, relaxed 32 placings, and has a work of separation of 0.30 J/m² for this one", "Rb₂Te ends, before relaxing and in one cell of its face, in Rb, Te at 1.2 Å, Rb at 2.5 Å", "Bi₂Te₃ ends, before relaxing and in one cell of its face, in Te, Bi at 1.7 Å"], "other_endings": [], "bonding": "shortest distance across 3.57 Å (Te–Rb, the film's atom first); contacts within 1.17 times their covalent radii and 0.7 Å of both atoms' shortest: Te–Rb 5.6 per nm² at 3.57–3.84 Å", "structure": {"cell_A": [[12.005, 0.0, 0.0], [-6.002, 10.396, 0.0], [0.0, 0.0, 61.44]], "symbols": "Rb Te Rb Rb Te Rb Rb Te Rb Rb Te Rb Rb Te Rb Rb Te Rb Rb Te Rb Rb Te Rb Rb Te Rb Rb Te Rb Rb Te Rb Rb Te Rb Rb Te Rb Rb Te Rb Rb Te Rb Rb Te Rb Te Bi Te Bi Te Te Bi Te Bi Te Te Bi Te Bi Te Te Bi Te Bi Te Te Bi Te Bi Te Te Bi Te Bi Te Te Bi Te Bi Te Te Bi Te Bi Te Te Bi Te Bi Te Te Bi Te Bi Te Te Bi Te Bi Te Te Bi Te Bi Te Te Bi Te Bi Te Te Bi Te Bi Te Te Bi Te Bi Te Te Bi Te Bi Te Te Bi Te Bi Te Te Bi Te Bi Te Te Bi Te Bi Te Te Bi Te Bi Te Te Bi Te Bi Te", "substrate_atoms": 48, "positions_from_the_learned_potential_A": [[-0.0, 3.47, 6.83], [-0.0, 0.0, 8.01], [3.01, 1.74, 9.28], [0.0, 0.0, 11.71], [3.0, 1.73, 12.94], [0.0, 3.47, 14.16], [3.0, 1.73, 16.61], [-0.0, 3.47, 17.84], [0.0, 0.0, 19.06], [-0.04, 3.45, 21.56], [5.98, 10.36, 22.65], [2.98, 1.71, 23.7], [-3.0, 8.67, 6.83], [-3.0, 5.2, 8.01], [0.0, 6.94, 9.28], [-3.0, 5.2, 11.71], [-0.0, 6.93, 12.94], [-3.0, 8.66, 14.16], [-0.0, 6.93, 16.61], [-3.0, 8.66, 17.84], [-3.0, 5.2, 19.06], [-3.0, 8.61, 21.56], [8.99, 5.18, 22.67], [-0.02, 6.92, 24.1], [6.0, 3.47, 6.83], [6.0, 0.0, 8.01], [9.01, 1.74, 9.28], [6.0, 0.0, 11.71], [9.0, 1.73, 12.94], [6.0, 3.47, 14.16], [9.0, 1.73, 16.61], [6.0, 3.47, 17.84], [6.0, 0.0, 19.06], [6.01, 3.47, 21.56], [-0.0, 10.39, 22.65], [8.99, 1.72, 24.09], [3.0, 8.67, 6.83], [3.0, 5.2, 8.01], [6.01, 6.94, 9.28], [3.0, 5.2, 11.71], [6.0, 6.93, 12.94], [3.0, 8.66, 14.16], [6.0, 6.93, 16.61], [3.0, 8.66, 17.84], [3.0, 5.2, 19.06], [2.99, 8.65, 21.57], [2.97, 5.19, 22.65], [5.98, 6.9, 24.1], [-4.77, 10.13, 54.61], [5.52, 8.15, 52.98], [-3.91, 7.65, 50.97], [-4.77, 10.13, 49.0], [5.52, 8.15, 47.36], [-3.91, 7.65, 44.5], [6.38, 5.67, 42.86], [5.52, 8.15, 40.89], [-3.91, 7.65, 38.93], [6.38, 5.67, 37.29], [5.52, 8.15, 34.42], [-3.91, 7.65, 32.78], [-4.76, 10.14, 30.81], [5.52, 8.12, 28.83], [-3.89, 7.66, 27.18], [2.95, 8.65, 54.61], [1.23, 6.67, 52.98], [3.81, 6.17, 50.97], [2.95, 8.64, 49.0], [1.23, 6.66, 47.36], [3.81, 6.17, 44.5], [2.09, 4.18, 42.86], [1.23, 6.66, 40.89], [3.81, 6.17, 38.93], [2.09, 4.18, 37.29], [1.23, 6.66, 34.42], [3.8, 6.17, 32.78], [2.95, 8.64, 30.8], [1.22, 6.68, 28.83], [3.8, 6.18, 27.18], [6.38, 5.68, 54.61], [4.66, 3.7, 52.98], [7.24, 3.2, 50.97], [6.38, 5.67, 49.0], [4.66, 3.69, 47.36], [7.24, 3.19, 44.5], [5.52, 1.21, 42.86], [4.66, 3.69, 40.89], [7.24, 3.2, 38.93], [5.52, 1.21, 37.29], [4.66, 3.69, 34.42], [7.23, 3.19, 32.78], [6.39, 5.68, 30.81], [4.67, 3.72, 28.85], [7.23, 3.21, 27.17], [-1.34, 7.16, 54.61], [8.95, 5.18, 52.98], [-0.48, 4.68, 50.97], [-1.34, 7.16, 49.0], [8.95, 5.17, 47.36], [-0.48, 4.68, 44.5], [9.81, 2.7, 42.86], [8.95, 5.17, 40.89], [-0.48, 4.68, 38.93], [9.81, 2.7, 37.29], [8.95, 5.18, 34.42], [-0.48, 4.68, 32.78], [-1.34, 7.15, 30.81], [8.96, 5.18, 28.79], [-0.48, 4.67, 27.17], [2.09, 4.19, 54.61], [0.37, 2.21, 52.98], [2.95, 1.71, 50.97], [2.09, 4.19, 49.0], [0.38, 2.2, 47.36], [2.95, 1.71, 44.5], [-4.77, 10.13, 42.86], [0.38, 2.2, 40.89], [2.95, 1.71, 38.93], [-4.77, 10.13, 37.29], [0.38, 2.2, 34.42], [2.95, 1.71, 32.78], [2.1, 4.18, 30.81], [0.36, 2.2, 28.85], [2.95, 1.72, 27.28], [5.52, 1.22, 54.61], [-2.2, 9.64, 52.98], [0.38, 9.14, 50.97], [5.52, 1.22, 49.0], [-2.2, 9.63, 47.36], [0.38, 9.14, 44.5], [-1.34, 7.16, 42.86], [-2.2, 9.63, 40.89], [0.38, 9.14, 38.93], [-1.34, 7.16, 37.29], [-2.2, 9.63, 34.42], [0.37, 9.14, 32.78], [5.52, 1.22, 30.81], [-2.17, 9.62, 28.85], [0.39, 9.15, 27.18], [9.81, 2.71, 54.61], [8.09, 0.73, 52.98], [10.66, 0.23, 50.97], [9.81, 2.7, 49.0], [8.09, 0.72, 47.36], [10.67, 0.22, 44.5], [2.95, 8.64, 42.86], [8.09, 0.72, 40.89], [10.67, 0.23, 38.93], [2.95, 8.64, 37.29], [8.09, 0.72, 34.42], [10.66, 0.22, 32.78], [9.8, 2.71, 30.81], [8.12, 0.73, 28.83], [10.67, 0.22, 27.18]], "relaxed_positions_A": [[-0.0, 3.47, 6.83], [-0.0, 0.0, 8.01], [3.01, 1.74, 9.28], [0.0, 0.0, 11.71], [3.0, 1.73, 12.94], [0.0, 3.47, 14.16], [3.0, 1.73, 16.61], [0.0, 3.47, 17.84], [0.0, 0.0, 19.06], [-0.04, 3.46, 21.55], [5.97, 10.36, 22.71], [2.99, 1.72, 23.72], [-3.0, 8.67, 6.83], [-3.0, 5.2, 8.01], [0.0, 6.94, 9.28], [-3.0, 5.2, 11.71], [0.0, 6.93, 12.94], [-3.0, 8.66, 14.16], [0.0, 6.93, 16.61], [-3.0, 8.66, 17.84], [-3.0, 5.2, 19.06], [-3.01, 8.61, 21.55], [8.99, 5.18, 22.75], [-0.02, 6.92, 24.09], [6.0, 3.47, 6.83], [6.0, 0.0, 8.01], [9.01, 1.74, 9.28], [6.0, 0.0, 11.71], [9.0, 1.73, 12.94], [6.0, 3.47, 14.16], [9.0, 1.73, 16.61], [6.0, 3.47, 17.84], [6.0, 0.0, 19.06], [6.02, 3.47, 21.55], [0.01, 10.38, 22.71], [8.99, 1.72, 24.09], [3.0, 8.67, 6.83], [3.0, 5.2, 8.01], [6.01, 6.94, 9.28], [3.0, 5.2, 11.71], [6.0, 6.93, 12.94], [3.0, 8.66, 14.16], [6.0, 6.93, 16.61], [3.0, 8.66, 17.84], [3.0, 5.2, 19.06], [2.99, 8.65, 21.54], [2.98, 5.2, 22.71], [5.98, 6.91, 24.09], [-4.76, 10.14, 54.61], [5.53, 8.16, 52.97], [-3.91, 7.66, 50.96], [-4.76, 10.13, 49.0], [5.53, 8.15, 47.36], [-3.91, 7.66, 44.49], [6.38, 5.68, 42.85], [5.53, 8.15, 40.89], [-3.9, 7.66, 38.92], [6.39, 5.68, 37.28], [5.53, 8.15, 34.42], [-3.91, 7.66, 32.78], [-4.76, 10.13, 30.79], [5.52, 8.12, 28.82], [-3.89, 7.66, 27.17], [2.95, 8.65, 54.61], [1.24, 6.67, 52.97], [3.81, 6.18, 50.96], [2.96, 8.65, 49.0], [1.24, 6.67, 47.36], [3.81, 6.17, 44.49], [2.1, 4.19, 42.85], [1.24, 6.67, 40.89], [3.81, 6.17, 38.92], [2.1, 4.19, 37.28], [1.24, 6.67, 34.42], [3.81, 6.17, 32.78], [2.95, 8.65, 30.77], [1.22, 6.69, 28.82], [3.79, 6.16, 27.16], [6.38, 5.68, 54.61], [4.67, 3.7, 52.97], [7.24, 3.21, 50.96], [6.39, 5.68, 49.0], [4.67, 3.7, 47.36], [7.24, 3.2, 44.49], [5.53, 1.22, 42.85], [4.67, 3.7, 40.89], [7.24, 3.2, 38.92], [5.53, 1.22, 37.28], [4.67, 3.7, 34.42], [7.24, 3.2, 32.78], [6.39, 5.69, 30.78], [4.67, 3.72, 28.85], [7.22, 3.21, 27.16], [-1.33, 7.17, 54.61], [8.96, 5.19, 52.97], [-0.48, 4.69, 50.96], [-1.33, 7.16, 49.0], [8.96, 5.18, 47.36], [-0.48, 4.69, 44.49], [9.81, 2.71, 42.85], [8.96, 5.18, 40.89], [-0.47, 4.69, 38.92], [9.82, 2.71, 37.28], [8.96, 5.18, 34.42], [-0.48, 4.69, 32.78], [-1.33, 7.15, 30.78], [8.96, 5.18, 28.78], [-0.48, 4.67, 27.16], [2.1, 4.2, 54.61], [0.38, 2.22, 52.97], [2.95, 1.72, 50.96], [2.1, 4.19, 49.0], [0.38, 2.21, 47.36], [2.95, 1.72, 44.49], [-4.76, 10.13, 42.85], [0.38, 2.21, 40.89], [2.96, 1.72, 38.92], [-4.76, 10.13, 37.28], [0.38, 2.21, 34.42], [2.95, 1.72, 32.78], [2.1, 4.19, 30.78], [0.36, 2.2, 28.85], [2.95, 1.71, 27.28], [5.53, 1.23, 54.61], [-2.19, 9.64, 52.97], [0.38, 9.15, 50.96], [5.53, 1.22, 49.0], [-2.19, 9.64, 47.36], [0.38, 9.14, 44.49], [-1.33, 7.16, 42.85], [-2.19, 9.64, 40.89], [0.38, 9.14, 38.92], [-1.33, 7.16, 37.28], [-2.19, 9.64, 34.42], [0.38, 9.14, 32.78], [5.52, 1.22, 30.78], [-2.17, 9.63, 28.86], [0.38, 9.16, 27.16], [9.81, 2.71, 54.61], [8.1, 0.73, 52.97], [10.67, 0.23, 50.96], [9.82, 2.71, 49.0], [8.1, 0.73, 47.36], [10.67, 0.23, 44.49], [2.95, 8.65, 42.85], [8.1, 0.73, 40.89], [10.67, 0.23, 38.92], [2.96, 8.65, 37.28], [8.1, 0.73, 34.42], [10.67, 0.23, 32.78], [9.8, 2.71, 30.78], [8.13, 0.73, 28.82], [10.69, 0.21, 27.16]], "largest_force_eV_per_A": 0.03}, "notes_on_the_results": {"warnings": ["Spin–orbit coupling may close or invert Bi₂Te₃'s gap, so its edges may be out by a few tenths of an eV.", "The comparison with measurements had no search of the whole zone, and took every spin–orbit shift from r²SCAN, so it doesn't test how the edges of Bi₂Te₃ are found here."], "why_null": "Values of valence_offset_eV, conduction_offset_eV, interface_dipole_eV and alignment that aren't known to be sound are left out."}, "run_times": ["structure search with the learned potential PET-MAD and D3 (153 atoms): 138 s on 16 vCPUs (AMD EPYC).", "r²SCAN+rVV10 potentials and edges of a bulk crystal in our DFT code, 2 runs (3 to 5 atoms): 4 to 7 s each on 16 vCPUs (AMD EPYC).", "HSE06 band edges of a bulk crystal in our DFT code, 2 runs (3 to 5 atoms): 5 to 10 s each on 16 vCPUs (AMD EPYC).", "r²SCAN+rVV10 relaxation of a slab in our DFT code, 3 runs (48 to 153 atoms): 27 to 781 s each on 16 vCPUs (AMD EPYC, Intel Xeon).", "r²SCAN+rVV10 single point of a slab in our DFT code, 3 runs (48 to 153 atoms): 13 to 306 s each on 16 vCPUs (AMD EPYC, Intel Xeon).", "HSE06 band edges of Rb₂Te, at listed points and over the zone, in our DFT code (3 atoms): 14 s on 16 vCPUs (AMD EPYC).", "HSE06 band edges of Bi₂Te₃, at listed points and over the zone, in our DFT code (5 atoms): 14 s on 16 vCPUs (AMD EPYC).", "HSE06 band edges of Bi₂Te₃ over the zone, without and with spin–orbit coupling, each started from r²SCAN, in our DFT code (5 atoms): 174 s on 16 vCPUs (Intel Xeon)."]}